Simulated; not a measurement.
{"formula": "TlWAsO6", "space_group": "Ima2", "property": "effective masses", "method": {"name": "r²SCAN without spin–orbit coupling or phonons, as the bare bands' conductivity masses, averaged over each edge's carriers at 300 K", "program": "The DFT code and BoltzTraP2 26.3.1", "known_error": "We have no test on bands as narrow as its holes', whose masses depend strongly on the functional, and whose real carriers often hop as small polarons, while in our tests the electrons' masses of 12 semiconductors were 8% off HSE06's."}, "notes": ["A carrier's mass is the harmonic mean over directions.", "The distance to the next band is the least at one k-point, among the states within 0.1 eV of the edge.", "Coordinates of k are in the reciprocal axes of the conventional cell.", "The remaining notes are on the crystal's structure and ground state.", "The gap in r²SCAN is typically 20 to 30% too narrow, by our tests."], "values": {"electron_mass_mₑ": 1.3, "electron_masses_by_direction_mₑ": {"along b": 0.84, "along a": 1.7, "along c": 2.1}, "electron_density_of_states_mass_mₑ": 1.3, "effective_density_of_conduction_states_at_300_K_per_cm3": 3.8e+19, "conduction_bottom_at": "Γ", "distance_to_the_next_conduction_band_eV": 0.87, "hole_mass_mₑ": 3.4, "hole_masses_by_direction_mₑ": {"along b": 2.1, "along a": 4.5, "along c": 4.9}, "hole_density_of_states_mass_mₑ": 7.2, "effective_density_of_valence_states_at_300_K_per_cm3": 4.9e+20, "valence_top_at": "zone-boundary point k = (0, 1, 0)", "distance_to_the_next_valence_band_eV": 0.0}, "structure": {"cell": {"a": 6.784, "b": 9.746, "c": 7.344}, "sites": [["Tl", "4b", 0.25, 0.145, 0], ["W", "4b", 0.25, 0.7371, 0.2088], ["As", "4a", 0, 0, 0.4287], ["O", "4b", 0.25, 0.0667, 0.4248], ["O", "4b", 0.25, 0.6717, 0.435], ["O", "8c", 0.0537, 0.6248, 0.1068], ["O", "8c", 0.0537, 0.6271, 0.7525]], "relaxed_in": "r²SCAN", "starting_structure": "a guess, made by putting other elements into another crystal's structure, and relaxing or resizing it with learned potentials"}, "ground_state": {"method": "r²SCAN", "program": "dft", "energy_above_hull_meV_per_atom": 9, "magnetic_order": "none"}, "run_times": {"this_property": ["r²SCAN single point with band energies, 6 runs (18 atoms, 45 k-points): from 11 s (bands at 46 k-points) to 81 s (bands at 274 k-points) on 16 vCPUs (Intel Xeon), summing to 4.3 min.", "BoltzTraP2, band interpolation and Boltzmann transport (18 atoms, 6 bands, 638 irreducible k-points): 13 s on 4 vCPUs (AMD EPYC).", "Together these used 70 vCPU-minutes."]}}